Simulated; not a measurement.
{"material": "P6₃/mmc InGaO₃(10-10) on P6₃mc CdS(10-10)", "family": "junctions of semiconductors and insulators", "design": {"substrate": "CdS", "film": "InGaO3", "fit": 1}, "method": "One abrupt interface between two stoichiometric slabs in vacuum, at 0 K, with the film strained to the substrate. Indices are on the axes of each space group's standard setting. Each crystal was relaxed beforehand in r²SCAN+rVV10 in VASP. The learned potential PET-MAD ranked its faces and endings, and with D3 chose the arrangement, and but for magnetic metals and some other magnets set the film's thinning and inner displacements and each slab's far face, which DFT holds as they are. r²SCAN+rVV10 in our DFT code (PAW, 480 eV, dipole correction) relaxed up to 6 Å on each side of the interface, and the same atoms of each slab alone, for up to three pairs of endings. The values are those of the pair with the highest work of separation less the cost of its two cuts, which is the potential's less what the bare slabs gain in DFT. Band edges are those of the unstrained bulk crystals in HSE06, plus any spin–orbit shift from r²SCAN in VASP, lined up by the atoms' potentials in each slab's middle, and followed to the interface along any field there.", "check_against_measurements": {"summary": "The valence offsets were compared with published measurements on 103 pairs, whatever face was measured, and the conduction offsets on 40, many of them derived from measured gaps. They were 0.91 and 0.93 eV off (root mean square). Half of the valence offsets were within 0.38 eV, but 19 missed by over 1 eV, and the worst by 3.9 eV. Sorted afterwards, those with a face that is said to be made neutral by a partly filled plane, or with a warning of a field, did no better than predicting no change, and those with a gap of over 6 eV were about 1.2 eV off. The work and the dipole are unchecked. About a fifth of the library was added after this comparison: most of its magnets, ordered alloys and semimetals, every crystal of over 24 atoms, and those with Pr, Nd or a noble gas.", "properties": {"valence offset": {"bar": "missed, with a mean error in a change of 0.92 eV, against a bar of 0.35 and 1.76 for predicting no change", "least_change_taken_as_resolved": "0.95 eV"}, "conduction offset": {"bar": "missed, with a mean error in a change of 0.70 eV, against a bar of 0.35 and 1.42 for predicting no change", "least_change_taken_as_resolved": "0.95 eV"}}}, "warnings": ["Nothing tests how far the two crystals would react in time, or whether this interface could be grown. Other faces, endings or oxygen contents can give very different values."], "substrate": {"formula": "CdS", "space_group": "P6_3mc", "lattice_lengths_A": [4.149, 4.149, 6.761], "face": "(10-10)", "cells_in_the_ending": 1, "outer_planes_before_relaxing": "CdS, CdS at 1.2 Å", "on_the_relaxed_bare_face": "each element's outermost atom lies at a depth of 0.0 Å for S and 0.8 Å for Cd", "hse06_gap_eV": 2.19, "r2scan_rvv10_gap_without_spin_orbit_coupling_eV": 1.59, "spin_orbit_coupling_included": true, "bare_ionisation_energy_eV": 6.74, "bare_electron_affinity_eV": 4.55}, "film": {"formula": "InGaO3", "space_group": "P6_3/mmc", "lattice_lengths_A": [3.322, 3.322, 12.027], "face": "(10-10)", "cells_in_the_ending": 1, "outer_planes_before_relaxing": "GaO₂, In₂O₂ at 1.0 Å, GaO₂ at 1.9 Å, GaO₂ at 2.9 Å", "on_the_relaxed_bare_face": "each element's outermost atom lies at a depth of 0.0 Å for O, 0.3 Å for Ga and 1.1 Å for In", "note": "The lattice lengths are the unstrained crystal's, and the bare levels the strained film's.", "hse06_gap_eV": 3.3, "r2scan_rvv10_gap_without_spin_orbit_coupling_eV": 2.19, "spin_orbit_coupling_included": true, "bare_ionisation_energy_eV": 7.4, "bare_electron_affinity_eV": 4.1}, "fit": "2 cells of InGaO₃(10-10) on 3 of CdS(10-10), with [1-210] along [0001], in 84.2 Å² and 212 atoms; the film is strained by +3.5% and +1.8% in the plane and −2.2% along its normal", "values": {"valence_offset_eV": -1.06, "conduction_offset_eV": 0.05, "work_of_separation_J_per_m2": 0.71, "shortest_distance_across_A": 2.27, "interface_dipole_eV": -0.4, "alignment": "between types I and II, as the two conduction edges are nearly level"}, "standard_errors": {}, "definitions": {"valence_offset_eV": "The film's valence edge less the substrate's.", "conduction_offset_eV": "The film's conduction edge less the substrate's.", "work_of_separation_J_per_m2": "The energy to part the interface into two relaxed slabs, with the film still strained.", "shortest_distance_across_A": "The shortest distance between an atom of the substrate and one of the film.", "interface_dipole_eV": "How far joining raises the film's levels against the substrate's, from where a common vacuum level puts them."}, "search": ["the learned potential PET-MAD, with D3's dispersion, relaxed 32 placings, and has a work of separation of 0.70 J/m² for this one", "CdS ends, before relaxing and in one cell of its face, in CdS, CdS at 1.2 Å", "InGaO₃ ends, before relaxing and in one cell of its face, in GaO₂, In₂O₂ at 1.0 Å, GaO₂ at 1.9 Å, GaO₂ at 2.9 Å"], "other_endings": [], "bonding": "shortest distance across 2.27 Å (O–Cd, the film's atom first); contacts within 1.17 times their covalent radii and 0.7 Å of both atoms' shortest: O–Cd 3.6 per nm² at 2.27–2.34 Å, In–S 2.4 per nm² at 2.60–2.65 Å, Ga–S 1.2 per nm² at 2.65 Å, Ga–Cd 1.2 per nm² at 2.89 Å", "structure": {"cell_A": [[0.0, 6.761, 0.0], [-12.448, 0.0, 0.0], [0.0, 0.0, 53.76]], "symbols": "Cd S Cd S Cd S Cd S Cd S Cd S Cd S Cd S Cd S Cd S Cd S Cd S Cd S Cd S Cd S Cd S Cd S Cd S Cd S Cd S Cd S Cd S Cd S Cd S Cd S Cd S Cd S Cd S Cd S Cd S Cd S Cd S Cd S Cd S Cd S Cd S Ga O O In In O O Ga O O Ga O O In In O O Ga O O Ga O O In In O O Ga O O Ga O O In In O O Ga O O Ga O O In In O O Ga O O Ga O O In In O O Ga O O Ga O O In In O O Ga O O Ga O O In In O O Ga O O Ga O O In In O O Ga O O Ga O O In In O O Ga O O Ga O O In In O O Ga O O Ga O O In In O O Ga O O Ga O O In In O O Ga O O Ga O O In In O O Ga O O", "substrate_atoms": 72, "positions_from_the_learned_potential_A": [[-6.22, 6.3, 7.83], [-6.22, 4.02, 7.07], [-8.3, 3.36, 8.31], [-8.3, 0.77, 8.46], [-4.15, 6.71, 10.88], [-4.15, 4.18, 10.78], [-6.22, 3.38, 12.01], [-6.22, 0.84, 12.01], [-6.22, 0.0, 14.4], [-6.22, 4.22, 14.4], [-8.3, 3.38, 15.6], [-8.3, 0.84, 15.6], [-4.15, 0.0, 17.99], [-4.15, 4.22, 17.99], [-6.22, 3.38, 19.19], [-6.22, 0.84, 19.19], [-6.22, 0.0, 21.59], [-6.22, 4.22, 21.59], [-8.3, 3.28, 22.65], [-8.35, 0.77, 22.79], [-4.35, 6.72, 25.3], [-3.42, 4.38, 25.04], [-5.47, 3.23, 25.64], [-6.61, 0.96, 25.94], [-2.07, 6.3, 7.83], [-2.07, 4.02, 7.07], [-4.15, 3.36, 8.31], [-4.15, 0.77, 8.46], [-12.45, 6.71, 10.88], [-12.45, 4.18, 10.78], [-2.07, 3.38, 12.01], [-2.07, 0.84, 12.01], [-2.07, 0.0, 14.4], [-2.07, 4.22, 14.4], [-4.15, 3.38, 15.6], [-4.15, 0.84, 15.6], [-0.0, 0.0, 17.99], [-0.0, 4.22, 17.99], [-2.07, 3.38, 19.19], [-2.07, 0.84, 19.19], [-2.07, 0.0, 21.59], [-2.07, 4.22, 21.59], [-4.11, 3.35, 22.72], [-4.17, 0.83, 22.81], [-0.43, 6.73, 25.23], [-12.06, 4.3, 25.19], [-1.37, 3.4, 26.76], [-2.34, 1.07, 26.46], [-10.37, 6.3, 7.83], [-10.37, 4.02, 7.07], [-12.45, 3.36, 8.31], [-12.45, 0.77, 8.46], [-8.3, 6.71, 10.88], [-8.3, 4.18, 10.78], [-10.37, 3.38, 12.01], [-10.37, 0.84, 12.01], [-10.37, 0.0, 14.4], [-10.37, 4.22, 14.4], [-12.45, 3.38, 15.6], [-12.45, 0.84, 15.6], [-8.3, 0.0, 17.99], [-8.3, 4.22, 17.99], [-10.37, 3.38, 19.19], [-10.37, 0.84, 19.19], [-10.37, 0.0, 21.59], [-10.37, 4.22, 21.59], [-0.02, 3.38, 22.84], [-0.04, 0.83, 22.83], [-8.79, 6.58, 25.24], [-7.8, 4.27, 24.95], [-9.8, 3.12, 25.82], [-10.79, 0.89, 26.28], [-0.59, 5.94, 46.37], [-2.41, 5.94, 46.69], [-11.21, 5.94, 46.69], [-3.42, 4.26, 45.67], [-10.2, 4.25, 45.67], [-6.81, 4.25, 45.44], [-0.59, 4.25, 45.52], [-6.8, 5.94, 44.79], [-4.56, 5.95, 44.91], [-9.06, 5.94, 44.91], [-0.59, 4.25, 43.64], [-2.56, 4.26, 43.68], [-11.06, 4.25, 43.68], [-3.73, 5.95, 42.86], [-9.89, 5.94, 42.86], [-6.81, 5.94, 42.85], [-0.59, 5.94, 42.84], [-6.81, 4.25, 41.94], [-4.8, 4.26, 41.94], [-8.82, 4.25, 41.94], [-0.59, 5.94, 40.99], [-2.6, 5.96, 40.96], [-11.02, 5.93, 40.96], [-3.7, 4.25, 40.04], [-9.92, 4.25, 40.04], [-6.81, 4.25, 40.0], [-0.59, 4.25, 40.08], [-6.81, 5.94, 39.09], [-4.79, 5.93, 39.11], [-8.83, 5.96, 39.11], [-0.59, 4.25, 38.18], [-2.6, 4.27, 38.15], [-11.02, 4.24, 38.15], [-3.7, 5.95, 37.22], [-9.92, 5.94, 37.23], [-6.81, 5.94, 37.18], [-0.59, 5.94, 37.27], [-6.81, 0.87, 36.27], [-4.79, 0.86, 36.3], [-8.83, 0.89, 36.3], [-0.59, 5.94, 35.37], [-2.6, 5.96, 35.34], [-11.02, 5.93, 35.34], [-3.7, 4.25, 34.41], [-9.92, 4.25, 34.41], [-6.81, 4.25, 34.37], [-0.59, 4.25, 34.46], [-6.81, 5.94, 33.46], [-4.79, 5.93, 33.49], [-8.83, 5.96, 33.49], [-0.59, 4.26, 32.54], [-2.6, 4.25, 32.51], [-11.02, 4.25, 32.52], [-3.66, 5.96, 31.6], [-9.97, 5.96, 31.61], [-6.81, 5.96, 31.6], [-0.58, 5.91, 31.57], [-6.81, 0.88, 30.79], [-4.77, 0.87, 30.69], [-8.87, 0.87, 30.69], [-0.62, 5.9, 29.62], [-2.7, 5.9, 29.6], [-10.9, 5.85, 29.6], [-3.96, 4.28, 28.84], [-9.61, 4.31, 28.88], [-6.84, 4.28, 28.88], [-0.66, 4.18, 28.74], [-6.79, 6.05, 27.98], [-4.9, 5.94, 27.81], [-8.67, 5.95, 27.79], [-0.59, 2.56, 46.37], [-2.41, 2.56, 46.69], [-11.21, 2.56, 46.69], [-3.42, 0.88, 45.67], [-10.2, 0.87, 45.67], [-6.81, 0.87, 45.44], [-0.59, 0.87, 45.52], [-6.8, 2.56, 44.79], [-4.56, 2.56, 44.91], [-9.06, 2.56, 44.91], [-0.59, 0.87, 43.64], [-2.56, 0.88, 43.68], [-11.06, 0.87, 43.68], [-3.73, 2.57, 42.86], [-9.89, 2.56, 42.86], [-6.81, 2.56, 42.85], [-0.59, 2.56, 42.84], [-6.81, 0.87, 41.94], [-4.8, 0.88, 41.94], [-8.82, 0.87, 41.94], [-0.59, 2.56, 40.99], [-2.6, 2.58, 40.96], [-11.02, 2.55, 40.96], [-3.7, 0.87, 40.04], [-9.92, 0.87, 40.04], [-6.81, 0.87, 40.0], [-0.59, 0.87, 40.08], [-6.81, 2.56, 39.09], [-4.79, 2.55, 39.11], [-8.83, 2.58, 39.11], [-0.59, 0.87, 38.18], [-2.6, 0.89, 38.15], [-11.02, 0.86, 38.15], [-3.7, 2.56, 37.22], [-9.92, 2.56, 37.23], [-6.81, 2.56, 37.18], [-0.59, 2.56, 37.27], [-6.81, 4.25, 36.27], [-4.79, 4.24, 36.3], [-8.83, 4.27, 36.3], [-0.59, 2.56, 35.37], [-2.6, 2.58, 35.34], [-11.02, 2.55, 35.34], [-3.7, 0.87, 34.41], [-9.92, 0.87, 34.41], [-6.81, 0.87, 34.37], [-0.59, 0.87, 34.46], [-6.81, 2.56, 33.46], [-4.79, 2.55, 33.49], [-8.83, 2.58, 33.49], [-0.59, 0.86, 32.52], [-2.58, 0.87, 32.51], [-11.04, 0.88, 32.52], [-3.67, 2.55, 31.59], [-9.94, 2.56, 31.61], [-6.81, 2.56, 31.6], [-0.59, 2.58, 31.61], [-6.8, 4.27, 30.76], [-4.84, 4.27, 30.78], [-8.77, 4.27, 30.82], [-0.49, 2.56, 29.71], [-2.75, 2.61, 29.59], [-10.89, 2.65, 29.63], [-3.73, 0.88, 28.72], [-9.95, 0.86, 28.74], [-6.82, 0.9, 28.97], [-0.47, 0.87, 29.03], [-6.87, 2.51, 28.06], [-4.96, 2.67, 27.82], [-8.75, 2.64, 27.85]], "relaxed_positions_A": [[-6.22, 6.3, 7.83], [-6.22, 4.02, 7.07], [-8.3, 3.36, 8.31], [-8.3, 0.77, 8.46], [-4.15, 6.71, 10.88], [-4.15, 4.18, 10.78], [-6.22, 3.38, 12.01], [-6.22, 0.84, 12.01], [-6.22, 0.0, 14.4], [-6.22, 4.22, 14.4], [-8.3, 3.38, 15.6], [-8.3, 0.84, 15.6], [-4.15, 0.0, 17.99], [-4.15, 4.22, 17.99], [-6.22, 3.38, 19.19], [-6.22, 0.84, 19.19], [-6.22, 0.0, 21.59], [-6.22, 4.22, 21.59], [-8.3, 3.28, 22.65], [-8.35, 0.78, 22.79], [-4.35, 6.71, 25.3], [-3.41, 4.37, 25.05], [-5.46, 3.2, 25.63], [-6.61, 0.95, 25.93], [-2.07, 6.3, 7.83], [-2.07, 4.02, 7.07], [-4.15, 3.36, 8.31], [-4.15, 0.77, 8.46], [-12.45, 6.71, 10.88], [-12.45, 4.18, 10.78], [-2.07, 3.38, 12.01], [-2.07, 0.84, 12.01], [-2.07, 0.0, 14.4], [-2.07, 4.22, 14.4], [-4.15, 3.38, 15.6], [-4.15, 0.84, 15.6], [0.0, 0.0, 17.99], [0.0, 4.22, 17.99], [-2.07, 3.38, 19.19], [-2.07, 0.84, 19.19], [-2.07, 0.0, 21.59], [-2.07, 4.22, 21.59], [-4.11, 3.34, 22.71], [-4.17, 0.82, 22.82], [-0.44, 6.72, 25.22], [-12.06, 4.29, 25.2], [-1.39, 3.4, 26.75], [-2.35, 1.05, 26.46], [-10.37, 6.3, 7.83], [-10.37, 4.02, 7.07], [-12.45, 3.36, 8.31], [-12.45, 0.77, 8.46], [-8.3, 6.71, 10.88], [-8.3, 4.18, 10.78], [-10.37, 3.38, 12.01], [-10.37, 0.84, 12.01], [-10.37, 0.0, 14.4], [-10.37, 4.22, 14.4], [-12.45, 3.38, 15.6], [-12.45, 0.84, 15.6], [-8.3, 0.0, 17.99], [-8.3, 4.22, 17.99], [-10.37, 3.38, 19.19], [-10.37, 0.84, 19.19], [-10.37, 0.0, 21.59], [-10.37, 4.22, 21.59], [-0.02, 3.38, 22.83], [-0.04, 0.83, 22.83], [-8.79, 6.58, 25.23], [-7.79, 4.26, 24.97], [-9.8, 3.11, 25.83], [-10.79, 0.89, 26.27], [-0.59, 5.95, 46.37], [-2.41, 5.95, 46.69], [-11.21, 5.94, 46.69], [-3.42, 4.26, 45.67], [-10.2, 4.25, 45.67], [-6.81, 4.26, 45.44], [-0.59, 4.25, 45.52], [-6.8, 5.95, 44.79], [-4.56, 5.95, 44.91], [-9.06, 5.94, 44.91], [-0.59, 4.26, 43.64], [-2.56, 4.26, 43.68], [-11.06, 4.25, 43.68], [-3.73, 5.95, 42.86], [-9.89, 5.94, 42.86], [-6.81, 5.94, 42.85], [-0.59, 5.95, 42.84], [-6.81, 4.25, 41.94], [-4.8, 4.26, 41.94], [-8.83, 4.25, 41.95], [-0.59, 5.94, 40.99], [-2.6, 5.96, 40.97], [-11.02, 5.93, 40.97], [-3.7, 4.26, 40.04], [-9.92, 4.26, 40.04], [-6.81, 4.25, 40.0], [-0.59, 4.25, 40.09], [-6.81, 5.95, 39.09], [-4.79, 5.93, 39.11], [-8.83, 5.96, 39.11], [-0.59, 4.25, 38.18], [-2.6, 4.27, 38.15], [-11.02, 4.24, 38.15], [-3.7, 5.95, 37.23], [-9.92, 5.95, 37.23], [-6.81, 5.94, 37.18], [-0.59, 5.94, 37.27], [-6.81, 0.87, 36.27], [-4.79, 0.86, 36.3], [-8.83, 0.89, 36.3], [-0.59, 5.94, 35.37], [-2.6, 5.96, 35.34], [-11.02, 5.93, 35.34], [-3.7, 4.26, 34.41], [-9.92, 4.26, 34.41], [-6.81, 4.25, 34.37], [-0.59, 4.25, 34.46], [-6.81, 5.95, 33.46], [-4.79, 5.93, 33.49], [-8.83, 5.96, 33.49], [-0.59, 4.26, 32.54], [-2.6, 4.25, 32.52], [-11.03, 4.25, 32.52], [-3.66, 5.96, 31.6], [-9.98, 5.96, 31.61], [-6.81, 5.97, 31.61], [-0.59, 5.91, 31.58], [-6.82, 0.88, 30.79], [-4.77, 0.87, 30.7], [-8.88, 0.87, 30.69], [-0.62, 5.9, 29.62], [-2.7, 5.9, 29.61], [-10.91, 5.85, 29.61], [-3.97, 4.28, 28.84], [-9.61, 4.31, 28.88], [-6.84, 4.28, 28.89], [-0.66, 4.19, 28.74], [-6.79, 6.05, 28.0], [-4.9, 5.94, 27.83], [-8.67, 5.95, 27.82], [-0.59, 2.56, 46.37], [-2.41, 2.57, 46.69], [-11.21, 2.56, 46.69], [-3.42, 0.88, 45.67], [-10.2, 0.87, 45.67], [-6.81, 0.87, 45.44], [-0.59, 0.87, 45.52], [-6.8, 2.56, 44.79], [-4.56, 2.57, 44.91], [-9.06, 2.56, 44.91], [-0.59, 0.87, 43.64], [-2.56, 0.88, 43.68], [-11.06, 0.87, 43.68], [-3.73, 2.57, 42.86], [-9.89, 2.56, 42.86], [-6.81, 2.56, 42.85], [-0.59, 2.56, 42.84], [-6.81, 0.87, 41.94], [-4.8, 0.88, 41.94], [-8.83, 0.87, 41.95], [-0.59, 2.56, 40.99], [-2.6, 2.58, 40.97], [-11.02, 2.55, 40.97], [-3.7, 0.88, 40.04], [-9.92, 0.87, 40.04], [-6.81, 0.87, 40.0], [-0.59, 0.87, 40.09], [-6.81, 2.56, 39.09], [-4.79, 2.55, 39.11], [-8.83, 2.58, 39.11], [-0.59, 0.87, 38.18], [-2.6, 0.89, 38.15], [-11.02, 0.86, 38.15], [-3.7, 2.57, 37.23], [-9.92, 2.56, 37.23], [-6.81, 2.56, 37.18], [-0.59, 2.56, 37.27], [-6.81, 4.25, 36.27], [-4.79, 4.24, 36.3], [-8.83, 4.27, 36.3], [-0.59, 2.56, 35.37], [-2.6, 2.58, 35.34], [-11.02, 2.55, 35.34], [-3.7, 0.88, 34.41], [-9.92, 0.87, 34.41], [-6.81, 0.87, 34.37], [-0.59, 0.87, 34.46], [-6.81, 2.56, 33.46], [-4.79, 2.55, 33.49], [-8.83, 2.58, 33.49], [-0.59, 0.86, 32.51], [-2.57, 0.87, 32.52], [-11.05, 0.88, 32.52], [-3.66, 2.55, 31.59], [-9.94, 2.56, 31.61], [-6.81, 2.56, 31.6], [-0.59, 2.58, 31.61], [-6.8, 4.27, 30.76], [-4.84, 4.27, 30.79], [-8.77, 4.27, 30.82], [-0.48, 2.56, 29.7], [-2.76, 2.61, 29.59], [-10.89, 2.66, 29.63], [-3.74, 0.88, 28.72], [-9.95, 0.86, 28.73], [-6.81, 0.9, 28.98], [-0.47, 0.87, 29.04], [-6.87, 2.52, 28.07], [-4.97, 2.68, 27.82], [-8.75, 2.63, 27.86]], "largest_force_eV_per_A": 0.047}, "run_times": ["structure search with the learned potential PET-MAD and D3 (212 atoms): 870 s on 16 vCPUs (AMD EPYC).", "r²SCAN+rVV10 potentials and edges of a bulk crystal in our DFT code, 2 runs (4 to 10 atoms): 5 to 6 s each on 16 vCPUs (AMD EPYC, Intel Xeon).", "HSE06 band edges of a bulk crystal in our DFT code, 2 runs (4 to 10 atoms): 8 to 23 s each on 16 vCPUs (AMD EPYC, Intel Xeon).", "r²SCAN+rVV10 relaxation of a slab in our DFT code, 3 runs (72 to 212 atoms): 65 to 751 s each on 16 vCPUs (AMD EPYC, Intel Xeon).", "r²SCAN+rVV10 single point of a slab in our DFT code, 3 runs (72 to 212 atoms): 58 to 759 s each on 16 vCPUs (AMD EPYC, Intel Xeon)."]}